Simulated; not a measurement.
{"property": "how strain changes a point defect's energies", "host": "polar Hf0.5Zr0.5O2 with its cations ordered", "formula": "HfZrO4", "defect": "Mg on a site of Hf paired with W on a site of Hf", "symbol": "Mg_Hf–W_Hf", "method": "Plane-wave PAW DFT, in a supercell of 144 sites with one k-point away from Γ, Gaussian smearing of 0.01 eV and no symmetry, at 0 K and without vibrations, dispersion or spin–orbit coupling. Each charge starts from its own lowest site, structure and spin, which a search of many sites, rebonded shapes and random moves had found in r²SCAN and HSE06, without strain and with an older build. HSE06 relaxed the atoms to 0.005 eV/Å without strain, and to 0.01 at each strain of the series. DD-r²SCAN and r²SCAN each moved the atoms again, without strain. Each method has its own lattice and elastic constants, and its cutoff's middle is 510 eV in HSE06, 570 eV in DD-r²SCAN and 570 eV in r²SCAN. DD-r²SCAN is a dielectric-dependent global hybrid on r²SCAN, whose 20.5% of exact exchange is the inverse of r²SCAN's optical permittivity. Each relaxed cell was searched for lower electronic states, with an open shell's net spin held. A strained one starts from the unstrained structure and magnetic order, so another form may come lower under strain. Dipoles come from the stress less the perfect supercell's, averaged over the defect's own symmetry. Charged formation energies have Kumagai and Oba's correction, with r²SCAN's static permittivity and its slope in the strain. Their dipoles take the band edge's own slope, in place of the program's estimated offset.", "known_error": "Against measurements, and as a share of their mean size, HSE06 missed the volumes of 12 dopants in Si, Ge, GaAs and diamond by 20% on average, the pressure shifts of 16 levels in Si, Ge, GaAs and InP by 19%, and the traceless dipoles of 6 defects in Si and diamond by 26%, with every clear sign right. Most of those levels' shifts are largely the band's own. No other host was checked, and so no oxide or nitride.", "definitions": "Strain and stress are positive in tension. The conventional cell's a lies along x and its b in the plane of x and y, and tensors are listed as xx, yy, zz, yz, xz and xy. The elastic dipole is minus the formation energy's slope in the strain, with the atoms' chemical potentials fixed. The relaxation volume is that energy's slope in the pressure, where 1 Å³ is 6.24 meV/GPa. It's the crystal's change of volume at a fixed number of sites. An atom's listed neighbours are only its nearest, and may leave out bonds that are over about a tenth longer. A charged defect's values depend on where its electrons go, and have the Fermi level tied to the valence band's top unless they name the conduction band. Where a strain splits either edge, dipoles and slopes take its mean, while the series takes the highest valence state and the lowest conduction one. Under biaxial strain the crystal is a film on the named plane with a free face, and under uniaxial stress a bar along the named direction with free sides, both by linear elasticity. The values hold only for the printed form and its copies under the host's symmetry. Any form on an unlike site or along an unlike bond wasn't strained, though it can lie close in energy and have slopes of the other sign.", "notes": ["By the search it can also take the charge -6, -5, -3, +1, +2 and +3, at which it wasn't strained.", "All the methods share a supercell and k-point that needn't have the host's symmetry. Where an unpaired electron has nearly equal orbitals to choose from, that can pick one or turn the dipole.", "At a biaxial strain of +2% in HSE06, the charge 0 may have changed its form, as an atom moved 0.40 Å and its energy is 39 meV lower than the stresses account for.", "At a biaxial strain of +2% in HSE06, the charge -1 may have changed its form, as an atom moved 0.35 Å and its energy is 25 meV lower than the stresses account for."], "host_crystal": {"space_group": "Pc", "a_b_c_Å": {"HSE06": [5.256, 5.046, 5.072], "DD-r²SCAN": [5.242, 5.034, 5.059], "r²SCAN": [5.265, 5.051, 5.078]}, "β_in_HSE06_degrees": 90.2, "volume_per_atom_Å3": {"HSE06": 11.21, "DD-r²SCAN": 11.13, "r²SCAN": 11.25}, "bulk_modulus_GPa": {"HSE06": 215, "DD-r²SCAN": 227, "r²SCAN": 214}, "elastic_constants_in_HSE06_GPa": {"C11": 370, "C12": 141, "C13": 105, "C22": 415, "C23": 132, "C25": 3, "C33": 406, "C35": 3, "C44": 95, "C46": -2, "C55": 88, "C66": 130}, "band_gap_eV": {"HSE06": 5.63, "DD-r²SCAN": 6.36, "r²SCAN": 4.47}, "gap_under_pressure_meV_per_GPa": {"HSE06": 10.9, "DD-r²SCAN": 13.5, "r²SCAN": 13.0}, "dipole_to_add_per_unit_charge_for_the_conduction_band_in_HSE06_eV": [-0.3, 3.6, 4.3, 0.0, 0.6, 0.0]}, "states": [{"charge": 0, "net_spin_μB": 0, "structure_in_HSE06": {"point_group_within_0.1_Å": "1", "in_words": "One Mg has 6 O at 2.04 to 2.39 Å, and lies on a site of Hf, which in the perfect crystal has 7 neighbours at a mean 2.15 Å. One W has 1 O at 1.77 Å, 4 O at 1.94 to 2.04 Å and 2 O at 2.20 to 2.21 Å, and lies on a site of Hf, which in the perfect crystal has 7 neighbours at a mean 2.15 Å. The host's other largest moves are O by 0.30 Å.", "nearest_atoms_Å": ["Mg -1.37 -1.35 0.06", "W 1.37 1.35 -0.06", "O 0.59 -0.08 -0.76", "O 2.26 2.59 -1.25", "O 0.12 2.28 1.13", "O 1.82 0.39 1.59", "O 3.08 0.42 -0.66", "O -2.18 0.30 -0.82", "O -2.72 -2.37 1.21", "O -0.74 -0.36 1.83", "O -0.20 2.31 -1.27", "O 2.62 2.68 1.18", "O -0.18 -2.63 -1.32", "O -0.03 -2.75 1.25", "O -2.94 -2.45 -1.37"]}, "Bader_charges_and_volumes_in_HSE06": "Mg +1.77 e and 5.0 Å³; W +3.21 e and 8.6 Å³; the perfect host's Hf +2.78 e and 9.7 Å³; the perfect host's O -1.38 e and 11.9 Å³; the perfect host's Zr +2.74 e and 9.8 Å³", "elastic_dipole_eV": {"HSE06": [-2.5, -5.8, -4.8, -0.6, 0.7, 4.5], "DD-r²SCAN": [-3.6, -6.4, -5.3, -0.6, 0.6, 4.4], "r²SCAN": [-2.9, -5.5, -4.5, -0.5, 0.7, 4.1]}, "relaxation_volume_Å3": {"HSE06": -3.1, "DD-r²SCAN": -3.6, "r²SCAN": -3.2}, "slopes_of_the_formation_energy": {"meV_per_%_of_biaxial_strain": {"(0 0 1)": {"HSE06": 55, "DD-r²SCAN": 69, "r²SCAN": 57}}, "meV_per_%_of_strain_under_uniaxial_stress": {"[1 0 0]": {"HSE06": 0, "DD-r²SCAN": 7, "r²SCAN": 5}}}}, {"charge": -1, "net_spin_μB": 1, "structure_in_HSE06": {"point_group_within_0.04_Å": "1", "in_words": "One W has 7 O at 1.92 to 2.25 Å, and lies on a site of Hf, which in the perfect crystal has 7 neighbours at a mean 2.15 Å. One Mg has 6 O at 2.06 to 2.26 Å, and lies 0.17 Å from a site of Hf, which in the perfect crystal has 7 neighbours at a mean 2.15 Å. The host's other largest moves are O by 0.31 Å. The largest moments, in μB, are 0.76 on W.", "nearest_atoms_Å": ["Mg 1.34 1.22 0.06", "W -1.34 -1.22 -0.06", "O -0.51 -0.10 -1.38", "O -2.24 -2.79 -0.78", "O -0.89 -2.18 1.61", "O 0.32 2.77 -0.83", "O 0.32 -2.24 -0.73", "O -2.71 -0.31 1.17", "O 1.81 2.14 1.88", "O 3.01 2.19 -0.83", "O -0.18 0.14 1.13", "O 2.52 -0.24 1.24", "O -2.97 -0.26 -1.28", "O 2.32 -0.26 -1.33"]}, "Bader_charges_and_volumes_in_HSE06": "W +2.90 e and 9.6 Å³; Mg +1.77 e and 4.9 Å³", "elastic_dipole_eV": {"HSE06": [-4.8, -3.4, -3.5, 1.1, 0.5, 2.4], "DD-r²SCAN": [-5.1, -3.5, -3.5, 1.2, 0.5, 2.3], "r²SCAN": [-4.4, -2.9, -2.9, 1.2, 0.5, 2.3]}, "relaxation_volume_Å3": {"HSE06": -3.0, "DD-r²SCAN": -2.9, "r²SCAN": -2.6}, "relaxation_volume_with_the_Fermi_level_at_the_conduction_band_Å3": {"HSE06": -4.7, "DD-r²SCAN": -5.0, "r²SCAN": -4.7}, "slopes_of_the_formation_energy": {"meV_per_%_of_biaxial_strain": {"(0 0 1)": {"HSE06": 62, "DD-r²SCAN": 65, "r²SCAN": 56}}, "meV_per_%_of_strain_under_uniaxial_stress": {"[1 0 0]": {"HSE06": 32, "DD-r²SCAN": 34, "r²SCAN": 30}}}}, {"charge": -2, "net_spin_μB": 2, "structure_in_HSE06": {"point_group_within_0.04_Å": "1", "in_words": "One W has 7 O at 2.02 to 2.28 Å, and lies on a site of Hf, which in the perfect crystal has 7 neighbours at a mean 2.15 Å. One Mg has 6 O at 2.06 to 2.29 Å, and lies on a site of Hf, which in the perfect crystal has 7 neighbours at a mean 2.15 Å. The largest moments, in μB, are 1.53 on W.", "nearest_atoms_Å": ["Mg 1.31 1.20 0.03", "W -1.31 -1.20 -0.03", "O -0.39 0.01 -1.37", "O -0.82 -2.23 1.65", "O 0.35 2.81 -0.81", "O -2.25 -2.88 -0.76", "O -2.75 -0.28 1.18", "O 0.35 -2.27 -0.80", "O 1.82 2.13 1.87", "O -0.16 0.14 1.17", "O 3.02 2.18 -0.83", "O 2.54 -0.26 1.23", "O -2.94 -0.25 -1.32", "O 2.38 -0.29 -1.35"]}, "Bader_charges_and_volumes_in_HSE06": "W +2.50 e and 11.0 Å³; Mg +1.77 e and 4.9 Å³", "elastic_dipole_eV": {"HSE06": [-4.6, 2.3, 1.0, 0.4, -0.3, 1.1], "DD-r²SCAN": [-4.5, 2.7, 1.5, 0.5, -0.4, 1.0], "r²SCAN": [-4.4, 2.5, 1.6, 0.4, -0.4, 1.0]}, "relaxation_volume_Å3": {"HSE06": -0.5, "DD-r²SCAN": -0.2, "r²SCAN": -0.2}, "relaxation_volume_with_the_Fermi_level_at_the_conduction_band_Å3": {"HSE06": -4.0, "DD-r²SCAN": -4.5, "r²SCAN": -4.4}, "slopes_of_the_formation_energy": {"meV_per_%_of_biaxial_strain": {"(0 0 1)": {"HSE06": 28, "DD-r²SCAN": 27, "r²SCAN": 28}}, "meV_per_%_of_strain_under_uniaxial_stress": {"[1 0 0]": {"HSE06": 54, "DD-r²SCAN": 56, "r²SCAN": 54}}}}], "levels": [{"transition": "(0/-1)", "notes": ["These charges' lowest forms are different centres, on unlike sites, along unlike axes or with their parts exchanged. So this level and its shifts hold only if the defect can move from one to the other."], "above_the_valence_band_eV": {"HSE06": 3.45, "DD-r²SCAN": 3.72, "r²SCAN": 2.82}, "growth_of_its_distance_from_the_valence_band_meV_per_GPa": {"HSE06": 1, "DD-r²SCAN": 4, "r²SCAN": 4}, "growth_of_its_distance_from_the_conduction_band_meV_per_GPa": {"HSE06": 10, "DD-r²SCAN": 9, "r²SCAN": 9}}, {"transition": "(-1/-2)", "above_the_valence_band_eV": {"HSE06": 3.88, "DD-r²SCAN": 4.15, "r²SCAN": 3.17}, "growth_of_its_distance_from_the_valence_band_meV_per_GPa": {"HSE06": 15, "DD-r²SCAN": 17, "r²SCAN": 15}, "growth_of_its_distance_from_the_conduction_band_meV_per_GPa": {"HSE06": -4, "DD-r²SCAN": -3, "r²SCAN": -2}}], "agreement_of_the_methods": "Each of the defect's volumes and slopes has 3 methods. Of the 13 that aren't close to zero, they agree on every sign, and their range is a median 12% of the largest size. They agree on the order of the charges' volumes.", "series_in_HSE06": {"hydrostatic_pressure": {"volume_change_%": [-1.5, 0.0, 1.5], "pressure_GPa": [3.38, 0.0, -3.06], "band_gap_eV": [5.668, 5.627, 5.598], "charge_0": {"change_in_formation_energy_meV": [-76, 0, 47], "mean_distance_from_Mg_to_its_5_nearest_O_Å": [2.132, 2.142, 2.152], "mean_distance_from_W_to_its_4_nearest_O_Å": [1.912, 1.904, 1.892]}, "charge_-1": {"change_in_formation_energy_meV": [-66, 0, 55], "mean_distance_from_W_to_its_6_nearest_O_Å": [2.015, 2.019, 2.021], "mean_distance_from_Mg_to_its_6_nearest_O_Å": [2.141, 2.151, 2.162]}, "charge_-2": {"change_in_formation_energy_meV": [-12, 0, 11], "mean_distance_from_W_to_its_6_nearest_O_Å": [2.073, 2.078, 2.083], "mean_distance_from_Mg_to_its_6_nearest_O_Å": [2.158, 2.168, 2.178]}, "(0/-1)_between_different_centres_above_the_valence_band_eV": [3.46, 3.451, 3.458], "(-1/-2)_above_the_valence_band_eV": [3.931, 3.877, 3.833]}, "biaxial_strain_on_(0 0 1)": {"strain_%": [-2.0, -1.0, 0.0, 1.0, 2.0], "stress_GPa": [-10.21, -4.89, 0.0, 4.36, 8.01], "volume_change_per_unit_strain": 1.42, "band_gap_eV": [5.648, 5.638, 5.627, 5.625, 5.643], "rise_of_the_valence_top_beyond_its_mean_slope_meV": [0, -1, 0, -4, -19], "charge_0": {"change_in_formation_energy_meV": [-205, -80, 0, 24, -116], "mean_distance_from_Mg_to_its_5_nearest_O_Å": [2.129, 2.135, 2.142, 2.15, 2.161], "mean_distance_from_W_to_its_4_nearest_O_Å": [1.926, 1.916, 1.904, 1.885, 1.859]}, "charge_-1": {"change_in_formation_energy_meV": [-195, -80, 0, 44, -22], "mean_distance_from_W_to_its_6_nearest_O_Å": [2.012, 2.016, 2.019, 2.018, 1.997], "mean_distance_from_Mg_to_its_6_nearest_O_Å": [2.136, 2.143, 2.151, 2.158, 2.163]}, "charge_-2": {"change_in_formation_energy_meV": [-115, -40, 0, 20, 29], "mean_distance_from_W_to_its_6_nearest_O_Å": [2.068, 2.074, 2.078, 2.082, 2.081], "mean_distance_from_Mg_to_its_6_nearest_O_Å": [2.152, 2.16, 2.168, 2.175, 2.18]}, "(0/-1)_between_different_centres_above_the_valence_band_eV": [3.461, 3.451, 3.451, 3.47, 3.545], "(-1/-2)_above_the_valence_band_eV": [3.957, 3.916, 3.877, 3.853, 3.928]}, "uniaxial_stress_along_[1 0 0]": {"strain_%": [-1.0, 0.0, 1.0], "stress_GPa": [-3.24, 0.0, 2.98], "volume_change_per_unit_strain": 0.55, "band_gap_eV": [5.607, 5.627, 5.648], "charge_0": {"change_in_formation_energy_meV": [-10, 0, -10], "mean_distance_from_Mg_to_its_5_nearest_O_Å": [2.144, 2.142, 2.14], "mean_distance_from_W_to_its_4_nearest_O_Å": [1.912, 1.904, 1.894]}, "charge_-1": {"change_in_formation_energy_meV": [-39, 0, 25], "mean_distance_from_W_to_its_6_nearest_O_Å": [2.02, 2.019, 2.017], "mean_distance_from_Mg_to_its_6_nearest_O_Å": [2.151, 2.151, 2.151]}, "charge_-2": {"change_in_formation_energy_meV": [-61, 0, 47], "mean_distance_from_W_to_its_6_nearest_O_Å": [2.079, 2.078, 2.078], "mean_distance_from_Mg_to_its_6_nearest_O_Å": [2.169, 2.168, 2.167]}, "(0/-1)_between_different_centres_above_the_valence_band_eV": [3.421, 3.451, 3.486], "(-1/-2)_above_the_valence_band_eV": [3.855, 3.877, 3.899]}}, "run_times": ["HSE06 relaxation and search for lower states of the perfect supercell, in the DFT code (144 atoms): 38 s on one H100.", "HSE06 relaxation and search for lower states, in the DFT code, 5 runs (144 atoms): 37 to 55 s each on one H100.", "HSE06 relaxations and searches for lower states under strain of the perfect supercell, in the DFT code, 2 runs (144 atoms): 71 to 140 s each on one H200.", "HSE06 relaxations and searches for lower states under strain of the perfect supercell, in the DFT code (144 atoms): 72 s on one H100.", "HSE06 relaxations and searches for lower states under strain, in the DFT code, 3 runs (144 atoms): 244 to 343 s each on one H100.", "DD-r²SCAN relaxation and search for lower states of the perfect supercell, in the DFT code (144 atoms): 51 s on one H100.", "DD-r²SCAN relaxation and search for lower states, in the DFT code, 3 runs (144 atoms): 48 to 60 s each on one H100.", "r²SCAN relaxation and search for lower states of the perfect supercell, in the DFT code (144 atoms): 185 s on 8 vCPUs (AMD EPYC).", "r²SCAN relaxation and search for lower states, in the DFT code, 3 runs (144 atoms): 326 to 928 s each on 8 vCPUs (AMD EPYC 9755)."]}